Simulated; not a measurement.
{"formula": "CaAu4As", "space_group": "F-43m", "property": "plasma frequency and Fermi velocity", "method": {"name": "r²SCAN", "program": "The DFT code and BoltzTraP2 26.3.1", "known_error": "In our tests on 28 metals, its plasma frequencies missed the measured ones by 13% in the median and were mostly too high, most of all in the magnets Fe and FeSn, at 1.7 and 2.6 times the measured."}, "notes": ["BoltzTraP2 interpolated the bands from 72 irreducible k-points. The sums over the Fermi surface are at 300 K, without spin–orbit coupling. The plasma frequency is Drude's, unscreened. All electrons are taken to have one mean free path λ, which isn't calculated. Correlations that make electrons heavier are left out."], "values": {"plasma_frequency_eV": 3.39, "rms_fermi_velocity_1e5_m_per_s": 4.87, "resistivity_times_mean_free_path_1e-16_ohm_m2": 21.2}, "structure": {"cell": {"a": 7.849}, "sites": [["Ca", "4a", 0, 0, 0], ["Au", "16e", 0.6252, 0.6252, 0.6252], ["As", "4c", 0.25, 0.25, 0.25]], "relaxed_in": "r²SCAN", "starting_structure": "a guess, made by putting other elements into another crystal's structure, and relaxing or resizing it with learned potentials"}, "ground_state": {"method": "r²SCAN", "program": "dft", "energy_above_hull_meV_per_atom": 166, "magnetic_order": "none"}, "notes_on_the_results": {"notes": ["On their own k-mesh, these sums have 0.37 states per eV and atom at the Fermi level."]}, "run_times": {"this_property": ["r²SCAN single point with band energies, 2 runs (6 atoms, 7×7×7 k-mesh): 15 s (bands at 35 k-points) and 21 s (bands at 72 k-points) on 4 vCPUs (Intel Xeon).", "r²SCAN single point with band energies (6 atoms, 7×7×7 k-mesh, bands at 320 k-points): 13 s on 16 vCPUs (AMD EPYC).", "BoltzTraP2, band interpolation and Boltzmann transport, 2 runs (6 atoms, 2 bands): 4 s (35 irreducible k-points) and 4 s (72 irreducible k-points) on 4 vCPUs (AMD EPYC).", "Together these used 6.4 vCPU-minutes."]}}